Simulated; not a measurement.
{"series": "Wet etching by OH⁻ with N(CH₃)₄⁺, with 3 further water molecules: SiF₃ bound to N", "what_changes": "the group that leaves", "about": "These values are gathered from the members' own records, and the series may have further members that aren't given here. A pair of members is compared in the methods that have both. The methods disagree on it if two put it in opposite orders, each by more than any stated margin, and it's otherwise too close to tell if one is within that margin. Signs are counted likewise. A percentage is null where the mean size is within the margin. Agreement between methods doesn't show that they're right.", "quantities": [{"quantity": "the free-energy barrier at 25 °C, in kJ/mol, as the largest rise from the separate reactants, their complex or an intermediate", "methods_and_checks": ["Each cluster is a free molecule, whose name gives the bond that breaks after a dash, or as atoms 1 and 2 of its SMILES, and one step's rate isn't a film's etch rate. The functionals' values are def2-TZVPD single points by PySCF 2.15.1, in SMD water unless another continuum is named, on B3LYP-D4's structures, which a learned potential proposed, and with B3LYP-D4's vibrations. Any CCSD(T) is Psi4 1.11's DLPNO, with MP2's correction to the basis limit and ωB97M-V's solvation. The separate reactants are the cluster alone, and the etchant with its waters, each at 1 mol/L but for water, which is pure. Every method's barrier is along the path whose top is the lowest found by ωB97M-V, though it may start from a minimum beside that path, and every method's highest free energy is on that same path, which needn't be the lowest by the other methods. These calculations missed their check against measurements. ωB97M-V's barriers are 13 kJ/mol (17%) off on average for molecules in water, and order 49 of 53 clearly different pairs rightly, but its differences are about as far off as the measured ones are large. Against films' etch rates it's 27 kJ/mol (30%) off for Si, Ge and their compounds, and 44 (54%) too low for metals' oxides. It orders only 24 of 35 clear pairs of films rightly, and wrongly makes nitride faster than silica in dilute HF, and Ge slower than Si in H₂O₂.", "Water's own path also runs in such a bath, so a barrier above water's doesn't mean that this etchant slows the step.", "The etchant's parts start together, and the cost of bringing them together from a dilute bath is left out."], "members": [{"member": "SiF₃–NHSiH₃", "note": "Associative. Its zero leaves out the coming together of C₄H₁₂N⁺ and OH⁻ from a dilute bath, whose free energy is +6 kJ/mol by ωB97M-V at 1 mol/L, from three waters round each.", "ωB97M-V": 63.3, "PBE0-D3(BJ)": 54.3, "r²SCAN-D4": 47.5, "LC-ωPBE-D3(BJ)": 59.7, "ωB97M-V in C-PCM": 65.9}, {"member": "SiF₃–N(SiH₃)₂", "note": "Associative. Its zero leaves out the coming together of C₄H₁₂N⁺ and OH⁻ from a dilute bath, whose free energy is +6 kJ/mol by ωB97M-V at 1 mol/L, from three waters round each.", "ωB97M-V": 86.2, "PBE0-D3(BJ)": 76.9, "r²SCAN-D4": 70.6, "LC-ωPBE-D3(BJ)": 82.9, "ωB97M-V in C-PCM": 87.9}], "agreement": {"margin": 4.0, "all methods": {"on_each_member's_sign": {"agree": 2, "disagree": 0}, "on_each_pair's_order": {"agree": 1, "disagree": 0}}, "PBE0-D3(BJ) against ωB97M-V": {"on_each_member's_sign": {"agree": 2, "disagree": 0}, "on_each_pair's_order": {"agree": 1, "disagree": 0}, "mean_difference": -9.15, "mean_absolute_difference_as_percent_of_the_mean_size": 12.2, "mean_absolute_difference_in_changes_between_members_as_percent_of_their_mean_size": 1.3}, "r²SCAN-D4 against ωB97M-V": {"on_each_member's_sign": {"agree": 2, "disagree": 0}, "on_each_pair's_order": {"agree": 1, "disagree": 0}, "mean_difference": -15.7, "mean_absolute_difference_as_percent_of_the_mean_size": 21.0, "mean_absolute_difference_in_changes_between_members_as_percent_of_their_mean_size": 0.9}, "LC-ωPBE-D3(BJ) against ωB97M-V": {"on_each_member's_sign": {"agree": 2, "disagree": 0}, "on_each_pair's_order": {"agree": 1, "disagree": 0}, "mean_difference": -3.45, "mean_absolute_difference_as_percent_of_the_mean_size": 4.6, "mean_absolute_difference_in_changes_between_members_as_percent_of_their_mean_size": 1.3}, "ωB97M-V in C-PCM against ωB97M-V": {"on_each_member's_sign": {"agree": 2, "disagree": 0}, "on_each_pair's_order": {"agree": 1, "disagree": 0}, "mean_difference": 2.15, "mean_absolute_difference_as_percent_of_the_mean_size": 2.9, "mean_absolute_difference_in_changes_between_members_as_percent_of_their_mean_size": 3.9}}}, {"quantity": "the path's highest free energy above the separate reactants at 25 °C, in kJ/mol", "methods_and_checks": ["Each cluster is a free molecule, whose name gives the bond that breaks after a dash, or as atoms 1 and 2 of its SMILES, and one step's rate isn't a film's etch rate. The functionals' values are def2-TZVPD single points by PySCF 2.15.1, in SMD water unless another continuum is named, on B3LYP-D4's structures, which a learned potential proposed, and with B3LYP-D4's vibrations. Any CCSD(T) is Psi4 1.11's DLPNO, with MP2's correction to the basis limit and ωB97M-V's solvation. The separate reactants are the cluster alone, and the etchant with its waters, each at 1 mol/L but for water, which is pure. Every method's barrier is along the path whose top is the lowest found by ωB97M-V, though it may start from a minimum beside that path, and every method's highest free energy is on that same path, which needn't be the lowest by the other methods. These calculations missed their check against measurements. ωB97M-V's barriers are 13 kJ/mol (17%) off on average for molecules in water, and order 49 of 53 clearly different pairs rightly, but its differences are about as far off as the measured ones are large. Against films' etch rates it's 27 kJ/mol (30%) off for Si, Ge and their compounds, and 44 (54%) too low for metals' oxides. It orders only 24 of 35 clear pairs of films rightly, and wrongly makes nitride faster than silica in dilute HF, and Ge slower than Si in H₂O₂.", "Water's own path also runs in such a bath, so a barrier above water's doesn't mean that this etchant slows the step.", "The etchant's parts start together, and the cost of bringing them together from a dilute bath is left out."], "members": [{"member": "SiF₃–NHSiH₃", "ωB97M-V": 17.4, "PBE0-D3(BJ)": 19.1, "r²SCAN-D4": 14.9, "LC-ωPBE-D3(BJ)": 21.3, "ωB97M-V in C-PCM": 13.0}, {"member": "SiF₃–N(SiH₃)₂", "ωB97M-V": 27.4, "PBE0-D3(BJ)": 30.9, "r²SCAN-D4": 28.2, "LC-ωPBE-D3(BJ)": 30.7, "ωB97M-V in C-PCM": 31.2}], "agreement": {"margin": 4.0, "all methods": {"on_each_member's_sign": {"agree": 2, "disagree": 0}, "on_each_pair's_order": {"agree": 1, "disagree": 0}}, "PBE0-D3(BJ) against ωB97M-V": {"on_each_member's_sign": {"agree": 2, "disagree": 0}, "on_each_pair's_order": {"agree": 1, "disagree": 0}, "mean_difference": 2.6, "mean_absolute_difference_as_percent_of_the_mean_size": 11.6, "mean_absolute_difference_in_changes_between_members_as_percent_of_their_mean_size": 18.0}, "r²SCAN-D4 against ωB97M-V": {"on_each_member's_sign": {"agree": 2, "disagree": 0}, "on_each_pair's_order": {"agree": 1, "disagree": 0}, "mean_difference": -0.85, "mean_absolute_difference_as_percent_of_the_mean_size": 7.4, "mean_absolute_difference_in_changes_between_members_as_percent_of_their_mean_size": 33.0}, "LC-ωPBE-D3(BJ) against ωB97M-V": {"on_each_member's_sign": {"agree": 2, "disagree": 0}, "on_each_pair's_order": {"agree": 1, "disagree": 0}, "mean_difference": 3.6, "mean_absolute_difference_as_percent_of_the_mean_size": 16.1, "mean_absolute_difference_in_changes_between_members_as_percent_of_their_mean_size": 6.0}, "ωB97M-V in C-PCM against ωB97M-V": {"on_each_member's_sign": {"agree": 2, "disagree": 0}, "on_each_pair's_order": {"agree": 1, "disagree": 0}, "mean_difference": -0.3, "mean_absolute_difference_as_percent_of_the_mean_size": 18.3, "mean_absolute_difference_in_changes_between_members_as_percent_of_their_mean_size": 82.0}}}]}